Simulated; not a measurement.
{"formula": "Sc2PtGe2", "space_group": "C2/m", "property": "plasma frequency and Fermi velocity", "method": {"name": "r²SCAN", "program": "The DFT code and BoltzTraP2 26.3.1", "known_error": "In our tests on 28 metals, its plasma frequencies missed the measured ones by 13% in the median and were mostly too high, most of all in the magnets Fe and FeSn, at 1.7 and 2.6 times the measured."}, "notes": ["BoltzTraP2 interpolated the bands from 884 irreducible k-points. The sums over the Fermi surface are at 300 K, without spin–orbit coupling. The plasma frequency is Drude's, unscreened. All electrons are taken to have one mean free path λ, which isn't calculated. Correlations that make electrons heavier are left out.", "These are the figures of the magnetic order that is given, and can change much with that order."], "caution": "The crystal's structure or ground state is in some doubt; see the notes after the results.", "structure": {"cell": {"a": 9.974, "b": 4.168, "c": 9.803, "beta": 116.34}, "sites": [["Sc", "4i", 0.0056, 0, 0.3249], ["Sc", "4i", 0.1828, 0, 0.1108], ["Pt", "4i", 0.278, 0, 0.6674], ["Ge", "4i", 0.3597, 0, 0.4435], ["Ge", "4i", 0.4653, 0, 0.1112]], "relaxed_in": "r²SCAN", "starting_structure": "a guess, made by putting other elements into a structure that a learned potential had relaxed, and scaling its cell"}, "values": {"plasma_frequency_eV": 2.87, "rms_fermi_velocity_1e5_m_per_s": 2.96, "resistivity_times_mean_free_path_1e-16_ohm_m2": 20.4, "lowest_plasma_frequency_eV": 2.47, "highest_plasma_frequency_eV": 3.26, "resistivity_times_mean_free_path_along_best_axis_1e-16_ohm_m2": 15.3, "resistivity_times_mean_free_path_along_worst_axis_1e-16_ohm_m2": 26.8, "spin_polarisation_of_current_percent": 13}, "ground_state": {"method": "r²SCAN", "program": "dft", "energy_above_hull_meV_per_atom": 31, "magnetic_order": "ferromagnetic", "kind_of_order_is_decided_in_this_method": false}, "notes_on_the_results": {"notes": ["The plasma frequency is 3.26 eV along [10−1], 2.82 along b and 2.47 along [101], with a root mean square of 2.87.", "The resistivity times λ is 15.3 × 10⁻¹⁶ Ω m² at 2° from [10−1], 22.6 along b and 26.8 along [101], with a harmonic mean of 20.4.", "The mean plasma frequency is 2.16 eV for the majority spin and 1.89 eV for the minority spin, which add in squares. In these sums the two spins have 0.41 and 0.25 states per eV and atom, with root-mean-square velocities of 2.83 and 3.15 × 10⁵ m/s. With one relaxation time, the current's spin polarisation is 13%, in favour of the majority spin.", "The remaining notes are on the crystal's structure and ground state.", "The magnetic order is undecided, since the lowest states are too close to rank with confidence. DFT often gives a metal weak moments that the real one lacks, so this one's may not be real."]}, "run_times": {"this_property": ["r²SCAN single point with band energies, 6 runs (10 atoms, 540 k-points, spin-polarised): from 31 s (bands at 326 k-points) to 85 s (bands at 442 k-points) on 16 vCPUs, summing to 5.2 min.", "BoltzTraP2, band interpolation and Boltzmann transport, 3 runs (10 atoms, 12 bands): from 6 s (134 irreducible k-points) to 10 s (884 irreducible k-points) on 4 vCPUs (AMD EPYC), summing to 22 s.", "Together these used 85 vCPU-minutes."]}}